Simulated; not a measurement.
{"material": "I-42d CuInS₂(110) on P-4m2 Si₃Ge(112) [diamond structure (110)]", "family": "junctions of semiconductors and insulators", "design": {"substrate": "Si3Ge", "film": "CuInS2", "fit": 1}, "method": "One abrupt interface between two stoichiometric slabs in vacuum, at 0 K, with the film strained to the substrate. Indices are on the axes of each space group's standard setting. Each crystal was relaxed beforehand in r²SCAN+rVV10 in VASP. The learned potential PET-MAD ranked its faces and endings, and with D3 chose the arrangement, and but for magnetic metals and some other magnets set the film's thinning and inner displacements and each slab's far face, which DFT holds as they are. r²SCAN+rVV10 in our DFT code (PAW, 480 eV, dipole correction) relaxed up to 6 Å on each side of the interface, and the same atoms of each slab alone, for up to three pairs of endings. The values are those of the pair with the highest work of separation less the cost of its two cuts, which is the potential's less what the bare slabs gain in DFT. Band edges are those of the unstrained bulk crystals in HSE06, plus any spin–orbit shift from r²SCAN in VASP, lined up by the atoms' potentials in each slab's middle, and followed to the interface along any field there.", "check_against_measurements": {"summary": "The valence offsets were compared with published measurements on 103 pairs, whatever face was measured, and the conduction offsets on 40, many of them derived from measured gaps. They were 0.91 and 0.93 eV off (root mean square). Half of the valence offsets were within 0.38 eV, but 19 missed by over 1 eV, and the worst by 3.9 eV. Sorted afterwards, those with a face that is said to be made neutral by a partly filled plane, or with a warning of a field, did no better than predicting no change, and those with a gap of over 6 eV were about 1.2 eV off. The work and the dipole are unchecked. About a fifth of the library was added after this comparison: most of its magnets, ordered alloys and semimetals, every crystal of over 24 atoms, and those with Pr, Nd or a noble gas.", "properties": {"valence offset": {"bar": "missed, with a mean error in a change of 0.92 eV, against a bar of 0.35 and 1.76 for predicting no change", "least_change_taken_as_resolved": "0.95 eV"}, "conduction offset": {"bar": "missed, with a mean error in a change of 0.70 eV, against a bar of 0.35 and 1.42 for predicting no change", "least_change_taken_as_resolved": "0.95 eV"}}}, "known_limit": "Our DFT code often warns that a k-mesh, which is shifted off Γ, lacks the crystal's symmetry. For 107 bulk crystals with that warning, the HSE06 gaps were within 0.1 eV of VASP's. Its effect on the slabs is untested.", "warnings": ["Si₃Ge is a small ordered cell, which stands for a crystal whose mixed atoms are usually disordered. Its gap and band edges may differ from a random one's by a few tenths of an eV.", "Nothing tests how far the two crystals would react in time, or whether this interface could be grown. Other faces, endings or oxygen contents can give very different values."], "caution": "Some of these results are doubtful; see the notes after them.", "substrate": {"formula": "Si3Ge", "space_group": "P-4m2", "lattice_lengths_A": [3.868, 3.868, 5.496], "face": "(112)", "cells_in_the_ending": 1, "outer_planes_before_relaxing": "Si₃Ge, Si₃Ge at 2.0 Å", "on_the_relaxed_bare_face": "each element's outermost atom lies at a depth of 0.0 Å for Ge and 0.3 Å for Si", "hse06_gap_eV": 0.82, "r2scan_rvv10_gap_without_spin_orbit_coupling_eV": 0.47, "spin_orbit_coupling_included": true, "bare_ionisation_energy_eV": 5.23, "bare_electron_affinity_eV": 4.41}, "film": {"formula": "CuInS2", "space_group": "I-42d", "lattice_lengths_A": [5.497, 5.497, 11.102], "face": "(110)", "cells_in_the_ending": 1, "outer_planes_before_relaxing": "CuInS₂, CuInS₂ at 2.1 Å", "on_the_relaxed_bare_face": "each element's outermost atom lies at a depth of 0.0 Å for S, 0.7 Å for In and 0.8 Å for Cu", "note": "The lattice lengths are the unstrained crystal's, and the bare levels the strained film's.", "hse06_gap_eV": 1.19, "r2scan_rvv10_gap_without_spin_orbit_coupling_eV": 0.36, "spin_orbit_coupling_included": true, "bare_ionisation_energy_eV": 5.81, "bare_electron_affinity_eV": 4.62}, "fit": "2 cells of CuInS₂(110) on 2 of Si₃Ge(112), with [1-10] along [11-1], in 84.8 Å² and 200 atoms; the film is strained by −0.2% and −1.5% in the plane and +1.1% along its normal", "values": {"valence_offset_eV": -0.76, "conduction_offset_eV": -0.4, "work_of_separation_J_per_m2": 2.07, "shortest_distance_across_A": 2.23, "interface_dipole_eV": -0.18, "alignment": "staggered (type II), with the lower conduction edge in CuInS₂ and the higher valence edge in Si₃Ge"}, "standard_errors": {}, "definitions": {"valence_offset_eV": "The film's valence edge less the substrate's.", "conduction_offset_eV": "The film's conduction edge less the substrate's.", "work_of_separation_J_per_m2": "The energy to part the interface into two relaxed slabs, with the film still strained.", "shortest_distance_across_A": "The shortest distance between an atom of the substrate and one of the film.", "interface_dipole_eV": "How far joining raises the film's levels against the substrate's, from where a common vacuum level puts them."}, "search": ["the learned potential PET-MAD, with D3's dispersion, relaxed 32 placings, and has a work of separation of 2.04 J/m² for this one", "Si₃Ge ends, before relaxing and in one cell of its face, in Si₃Ge, Si₃Ge at 2.0 Å", "CuInS₂ ends, before relaxing and in one cell of its face, in CuInS₂, CuInS₂ at 2.1 Å", "Si₃Ge's indices are on its ordered cell's axes, and its (112) is the (110) face of its parent diamond structure", "the far face of Si₃Ge, away from the interface, is capped with hydrogen, which the count of atoms includes"], "other_endings": [], "bonding": "shortest distance across 2.23 Å (S–Si, the film's atom first); contacts within 1.17 times their covalent radii and 0.7 Å of both atoms' shortest: S–Si 4.7 per nm² at 2.23–2.26 Å, Cu–Si 1.2 per nm² at 2.26 Å, Cu–Ge 1.2 per nm² at 2.34 Å, In–Si 1.2 per nm² at 2.54 Å, In–Ge 1.2 per nm² at 2.56 Å", "structure": {"cell_A": [[0.0, 7.754, 0.0], [-10.941, 0.0, 0.0], [0.0, 0.0, 60.48]], "symbols": "Si Ge Si Si Si Ge Si Si Si Ge Si Si Si Ge Si Si Si Ge Si Si Si Ge Si Si Si Ge Si Si Si Ge Si Si Si Ge Si Si Si Ge Si Si Si Ge Si Si Si Ge Si Si H H H H Si Ge Si Si Si Ge Si Si Si Ge Si Si Si Ge Si Si Si Ge Si Si Si Ge Si Si Si Ge Si Si Si Ge Si Si Si Ge Si Si Si Ge Si Si Si Ge Si Si Si Ge Si Si H H H H S Cu In S S Cu In S S Cu In S S Cu In S S Cu In S S Cu In S S Cu In S S Cu In S S Cu In S S Cu In S S Cu In S S Cu In S S Cu In S S Cu In S S Cu In S S Cu In S S Cu In S S Cu In S S Cu In S S Cu In S S Cu In S S Cu In S S Cu In S S Cu In S", "substrate_atoms": 104, "positions_from_the_learned_potential_A": [[-4.06, 3.8, 8.32], [-2.75, 5.78, 8.34], [-2.75, 1.87, 8.36], [-4.12, 7.72, 8.36], [-1.36, 1.85, 10.24], [-5.46, 3.82, 10.25], [-5.47, 7.69, 10.27], [-1.37, 5.77, 10.28], [-4.1, 7.66, 12.18], [-2.74, 1.87, 12.2], [-2.73, 5.75, 12.2], [-4.1, 3.84, 12.22], [-1.37, 5.72, 14.11], [-5.47, 7.68, 14.13], [-5.47, 3.8, 14.13], [-1.37, 1.89, 14.15], [-4.1, 3.79, 16.05], [-2.74, 5.75, 16.07], [-2.74, 1.88, 16.07], [-4.1, 7.71, 16.09], [-1.37, 1.86, 17.99], [-5.47, 3.82, 18.01], [-5.47, 7.7, 18.01], [-1.37, 5.78, 18.03], [-4.1, 7.69, 19.93], [-2.74, 1.89, 19.95], [-2.74, 5.77, 19.95], [-4.1, 3.85, 19.97], [-1.37, 5.76, 21.87], [-5.47, 7.72, 21.89], [-5.47, 3.84, 21.89], [-1.37, 1.92, 21.91], [-4.1, 3.83, 23.81], [-2.74, 5.79, 23.83], [-2.74, 1.91, 23.83], [-4.1, 7.75, 23.84], [-1.38, 1.89, 25.75], [-5.49, 3.84, 25.73], [-5.47, 7.72, 25.76], [-1.37, 5.8, 25.81], [-4.15, 7.69, 27.71], [-2.76, 1.89, 27.71], [-2.74, 5.8, 27.73], [-4.09, 3.88, 27.65], [-1.29, 5.7, 29.63], [-5.27, 7.7, 29.81], [-5.52, 3.85, 29.48], [-1.25, 1.99, 29.58], [-4.94, 3.8, 7.12], [-1.85, 5.8, 7.1], [-1.89, 1.84, 7.13], [-4.99, 7.72, 7.14], [-9.53, 3.8, 8.32], [-8.22, 5.78, 8.34], [-8.22, 1.87, 8.36], [-9.59, 7.72, 8.36], [-6.83, 1.85, 10.24], [-10.94, 3.82, 10.25], [-0.0, 7.69, 10.27], [-6.84, 5.77, 10.28], [-9.57, 7.66, 12.18], [-8.21, 1.87, 12.2], [-8.2, 5.75, 12.2], [-9.57, 3.84, 12.22], [-6.84, 5.72, 14.11], [0.0, 7.68, 14.13], [0.0, 3.8, 14.13], [-6.84, 1.89, 14.15], [-9.57, 3.79, 16.05], [-8.21, 5.75, 16.07], [-8.21, 1.88, 16.07], [-9.57, 7.71, 16.09], [-6.84, 1.86, 17.99], [0.0, 3.82, 18.01], [0.0, 7.7, 18.01], [-6.84, 5.78, 18.03], [-9.57, 7.69, 19.93], [-8.21, 1.89, 19.95], [-8.21, 5.77, 19.95], [-9.57, 3.85, 19.97], [-6.84, 5.76, 21.87], [0.0, 7.72, 21.89], [0.0, 3.84, 21.89], [-6.84, 1.92, 21.91], [-9.57, 3.83, 23.81], [-8.21, 5.79, 23.83], [-8.21, 1.91, 23.83], [-9.57, 7.75, 23.84], [-6.85, 1.88, 25.76], [-10.94, 3.84, 25.76], [-0.01, 7.72, 25.73], [-6.84, 5.81, 25.8], [-9.57, 7.7, 27.61], [-8.21, 1.9, 27.74], [-8.23, 5.78, 27.71], [-9.6, 3.86, 27.74], [-6.75, 5.84, 29.57], [-0.04, 7.71, 29.5], [-10.77, 3.85, 29.76], [-6.72, 1.85, 29.65], [-10.41, 3.8, 7.12], [-7.32, 5.8, 7.1], [-7.36, 1.84, 7.13], [-10.46, 7.72, 7.14], [-10.44, 3.81, 53.25], [-6.01, 5.8, 52.56], [-5.94, 2.09, 52.64], [-4.92, 4.08, 53.38], [-2.35, 2.08, 51.27], [-3.88, 3.89, 51.37], [-9.08, 3.82, 51.19], [-2.3, 5.63, 51.05], [-5.02, 3.8, 49.36], [-0.9, 5.82, 49.23], [-6.41, 5.85, 49.23], [-10.46, 3.99, 49.11], [-2.27, 5.94, 47.39], [-3.65, 0.01, 47.27], [-3.67, 3.89, 47.27], [-2.28, 1.84, 47.15], [-10.48, 3.78, 45.42], [-6.39, 5.83, 45.31], [-0.93, 5.83, 45.3], [-5.01, 4.0, 45.19], [-2.27, 2.06, 43.46], [-3.65, 3.89, 43.34], [-3.67, 0.02, 43.34], [-2.28, 5.72, 43.22], [-5.01, 3.78, 41.49], [-0.91, 5.83, 41.38], [-6.4, 5.83, 41.37], [-10.48, 4.0, 41.26], [-2.27, 5.94, 39.53], [-3.65, 0.01, 39.41], [-3.67, 3.89, 39.41], [-2.28, 1.84, 39.3], [-10.48, 3.78, 37.56], [-6.39, 5.83, 37.45], [-0.93, 5.83, 37.45], [-5.01, 4.0, 37.33], [-2.26, 2.08, 35.59], [-3.62, 3.92, 35.52], [-3.64, 0.02, 35.52], [-2.25, 5.74, 35.34], [-4.98, 3.78, 33.68], [-0.9, 5.85, 33.47], [-6.34, 5.83, 33.54], [-10.46, 4.01, 33.44], [-2.27, 5.86, 31.61], [-3.72, 7.63, 31.57], [-3.9, 3.94, 31.44], [-2.4, 1.81, 31.5], [-4.97, 7.68, 53.25], [-0.54, 1.93, 52.56], [-0.47, 5.96, 52.64], [-10.39, 0.2, 53.38], [-7.82, 5.96, 51.27], [-9.35, 0.01, 51.37], [-3.61, 7.69, 51.19], [-7.77, 1.75, 51.05], [-10.49, 7.67, 49.36], [-6.37, 1.94, 49.23], [-0.94, 1.97, 49.23], [-4.99, 0.11, 49.11], [-7.74, 2.06, 47.39], [-9.12, 3.89, 47.27], [-9.14, 0.02, 47.27], [-7.75, 5.72, 47.15], [-5.01, 7.66, 45.42], [-0.91, 1.95, 45.31], [-6.4, 1.96, 45.3], [-10.48, 0.12, 45.19], [-7.74, 5.94, 43.46], [-9.12, 0.01, 43.34], [-9.14, 3.89, 43.34], [-7.75, 1.84, 43.22], [-10.48, 7.66, 41.49], [-6.39, 1.95, 41.38], [-0.93, 1.96, 41.37], [-5.01, 0.12, 41.26], [-7.74, 2.06, 39.53], [-9.12, 3.89, 39.41], [-9.14, 0.02, 39.41], [-7.75, 5.72, 39.3], [-5.01, 7.66, 37.56], [-0.91, 1.95, 37.45], [-6.4, 1.96, 37.45], [-10.48, 0.12, 37.33], [-7.73, 5.95, 35.59], [-9.09, 0.04, 35.52], [-9.11, 3.89, 35.52], [-7.72, 1.86, 35.34], [-10.45, 7.66, 33.68], [-6.38, 1.99, 33.46], [-0.87, 1.96, 33.55], [-5.0, 0.15, 33.45], [-7.75, 2.03, 31.61], [-9.28, 3.76, 31.48], [-9.33, 0.06, 31.46], [-7.88, 5.66, 31.51]], "relaxed_positions_A": [[-4.06, 3.8, 8.32], [-2.75, 5.78, 8.34], [-2.75, 1.87, 8.36], [-4.12, 7.72, 8.36], [-1.36, 1.85, 10.24], [-5.46, 3.82, 10.25], [-5.47, 7.69, 10.27], [-1.37, 5.77, 10.28], [-4.1, 7.66, 12.18], [-2.74, 1.87, 12.2], [-2.73, 5.75, 12.2], [-4.1, 3.84, 12.22], [-1.37, 5.72, 14.11], [-5.47, 7.68, 14.13], [-5.47, 3.8, 14.13], [-1.37, 1.89, 14.15], [-4.1, 3.79, 16.05], [-2.74, 5.75, 16.07], [-2.74, 1.88, 16.07], [-4.1, 7.71, 16.09], [-1.37, 1.86, 17.99], [-5.47, 3.82, 18.01], [-5.47, 7.7, 18.01], [-1.37, 5.78, 18.03], [-4.1, 7.69, 19.93], [-2.74, 1.89, 19.95], [-2.74, 5.77, 19.95], [-4.1, 3.85, 19.97], [-1.37, 5.76, 21.87], [-5.47, 7.72, 21.89], [-5.47, 3.84, 21.89], [-1.37, 1.92, 21.91], [-4.1, 3.83, 23.81], [-2.74, 5.79, 23.83], [-2.74, 1.91, 23.83], [-4.1, 7.75, 23.84], [-1.37, 1.89, 25.76], [-5.48, 3.84, 25.74], [-5.46, 7.73, 25.76], [-1.37, 5.8, 25.8], [-4.14, 7.69, 27.71], [-2.76, 1.89, 27.73], [-2.74, 5.8, 27.74], [-4.09, 3.87, 27.65], [-1.29, 5.7, 29.64], [-5.28, 7.71, 29.8], [-5.5, 3.85, 29.51], [-1.24, 2.0, 29.59], [-4.94, 3.8, 7.12], [-1.85, 5.8, 7.1], [-1.89, 1.84, 7.13], [-4.99, 7.72, 7.14], [-9.53, 3.8, 8.32], [-8.22, 5.78, 8.34], [-8.22, 1.87, 8.36], [-9.59, 7.72, 8.36], [-6.83, 1.85, 10.24], [-10.94, 3.82, 10.25], [-0.0, 7.69, 10.27], [-6.84, 5.77, 10.28], [-9.57, 7.66, 12.18], [-8.21, 1.87, 12.2], [-8.2, 5.75, 12.2], [-9.57, 3.84, 12.22], [-6.84, 5.72, 14.11], [0.0, 7.68, 14.13], [0.0, 3.8, 14.13], [-6.84, 1.89, 14.15], [-9.57, 3.79, 16.05], [-8.21, 5.75, 16.07], [-8.21, 1.88, 16.07], [-9.57, 7.71, 16.09], [-6.84, 1.86, 17.99], [0.0, 3.82, 18.01], [0.0, 7.7, 18.01], [-6.84, 5.78, 18.03], [-9.57, 7.69, 19.93], [-8.21, 1.89, 19.95], [-8.21, 5.77, 19.95], [-9.57, 3.85, 19.97], [-6.84, 5.76, 21.87], [0.0, 7.72, 21.89], [0.0, 3.84, 21.89], [-6.84, 1.92, 21.91], [-9.57, 3.83, 23.81], [-8.21, 5.79, 23.83], [-8.21, 1.91, 23.83], [-9.57, 7.75, 23.84], [-6.85, 1.88, 25.77], [-10.93, 3.84, 25.76], [-0.01, 7.72, 25.74], [-6.84, 5.81, 25.8], [-9.56, 7.71, 27.62], [-8.21, 1.92, 27.75], [-8.23, 5.78, 27.72], [-9.6, 3.86, 27.74], [-6.75, 5.84, 29.57], [-0.03, 7.71, 29.52], [-10.77, 3.86, 29.76], [-6.73, 1.85, 29.65], [-10.41, 3.8, 7.12], [-7.32, 5.8, 7.1], [-7.36, 1.84, 7.13], [-10.46, 7.72, 7.14], [-10.43, 3.81, 53.27], [-6.0, 5.81, 52.58], [-5.93, 2.09, 52.66], [-4.91, 4.09, 53.4], [-2.34, 2.09, 51.29], [-3.87, 3.89, 51.39], [-9.07, 3.82, 51.22], [-2.29, 5.63, 51.07], [-5.01, 3.8, 49.38], [-0.89, 5.82, 49.26], [-6.4, 5.86, 49.25], [-10.45, 4.0, 49.14], [-2.26, 5.94, 47.41], [-3.64, 0.02, 47.29], [-3.66, 3.9, 47.29], [-2.27, 1.85, 47.18], [-10.47, 3.79, 45.45], [-6.38, 5.83, 45.33], [-0.92, 5.84, 45.33], [-5.0, 4.01, 45.21], [-2.26, 2.07, 43.48], [-3.64, 3.89, 43.36], [-3.66, 0.02, 43.36], [-2.27, 5.72, 43.25], [-5.0, 3.79, 41.52], [-0.91, 5.83, 41.4], [-6.39, 5.84, 41.4], [-10.47, 4.01, 41.28], [-2.26, 5.94, 39.55], [-3.64, 0.02, 39.43], [-3.66, 3.9, 39.44], [-2.27, 1.85, 39.32], [-10.47, 3.79, 37.59], [-6.38, 5.83, 37.47], [-0.92, 5.84, 37.47], [-5.0, 4.01, 37.35], [-2.25, 2.08, 35.61], [-3.62, 3.91, 35.52], [-3.64, 0.02, 35.53], [-2.25, 5.73, 35.37], [-4.99, 3.77, 33.71], [-0.92, 5.84, 33.48], [-6.34, 5.84, 33.55], [-10.46, 4.01, 33.46], [-2.28, 5.87, 31.63], [-3.74, 7.64, 31.55], [-3.9, 3.94, 31.48], [-2.41, 1.81, 31.51], [-4.96, 7.69, 53.27], [-0.53, 1.93, 52.58], [-0.46, 5.97, 52.66], [-10.38, 0.21, 53.4], [-7.81, 5.97, 51.29], [-9.34, 0.01, 51.39], [-3.6, 7.7, 51.22], [-7.76, 1.76, 51.07], [-10.48, 7.68, 49.38], [-6.36, 1.95, 49.26], [-0.93, 1.98, 49.25], [-4.98, 0.12, 49.14], [-7.73, 2.07, 47.41], [-9.11, 3.89, 47.29], [-9.13, 0.02, 47.29], [-7.74, 5.72, 47.18], [-5.0, 7.66, 45.45], [-0.91, 1.96, 45.33], [-6.39, 1.96, 45.33], [-10.47, 0.13, 45.21], [-7.73, 5.94, 43.48], [-9.11, 0.02, 43.36], [-9.13, 3.9, 43.36], [-7.74, 1.85, 43.25], [-10.47, 7.66, 41.52], [-6.38, 1.96, 41.4], [-0.92, 1.96, 41.4], [-5.0, 0.13, 41.28], [-7.73, 2.07, 39.55], [-9.11, 3.89, 39.43], [-9.13, 0.02, 39.44], [-7.74, 5.72, 39.32], [-5.0, 7.66, 37.59], [-0.91, 1.96, 37.47], [-6.39, 1.96, 37.47], [-10.47, 0.13, 37.35], [-7.72, 5.96, 35.61], [-9.09, 0.03, 35.52], [-9.11, 3.9, 35.52], [-7.72, 1.85, 35.37], [-10.47, 7.65, 33.7], [-6.4, 1.97, 33.47], [-0.87, 1.96, 33.55], [-4.99, 0.15, 33.46], [-7.76, 2.03, 31.62], [-9.29, 3.78, 31.48], [-9.33, 0.06, 31.49], [-7.89, 5.67, 31.52]], "largest_force_eV_per_A": 0.028}, "notes_on_the_results": {"warnings": ["Alone, the slab of Si₃Ge has states deep in its gap, as a face that isn't fully reconstructed does. Its bare levels, the dipole and the work may therefore be far from a real surface's, and so may the line-up where the crystals hardly bond."]}, "run_times": ["structure search with the learned potential PET-MAD and D3 (200 atoms): 346 s on 16 vCPUs (Intel Xeon).", "r²SCAN+rVV10 potentials and edges of a bulk crystal in our DFT code, 2 runs (4 to 8 atoms): 4 to 5 s each on 16 vCPUs (AMD EPYC).", "HSE06 band edges of a bulk crystal in our DFT code, 2 runs (4 to 8 atoms): 7 to 9 s each on 16 vCPUs (AMD EPYC).", "r²SCAN+rVV10 relaxation of a slab in our DFT code, 3 runs (96 to 200 atoms): 65 to 367 s each on 16 vCPUs (AMD EPYC, Intel Xeon).", "r²SCAN+rVV10 single point of a slab in our DFT code, 3 runs (96 to 200 atoms): 45 to 321 s each on 16 vCPUs (AMD EPYC, Intel Xeon)."]}